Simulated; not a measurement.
{"property": "how strain changes a point defect's energies", "host": "rutile SnO2", "formula": "SnO2", "defect": "Ga on a site of Sn paired with In on a site of Sn", "symbol": "Ga_Sn–In_Sn", "method": "Plane-wave PAW DFT, in a supercell of 120 sites with one k-point away from Γ, Gaussian smearing of 0.01 eV and no symmetry, at 0 K and without vibrations, dispersion or spin–orbit coupling. Each charge starts from its own lowest site, structure and spin, which a search of many sites, rebonded shapes and random moves had found in r²SCAN and HSE06, without strain and with an older build. HSE06 relaxed the atoms to 0.005 eV/Å without strain, and to 0.01 at each strain of the series. DD-r²SCAN and r²SCAN each moved the atoms again, without strain. Each method has its own lattice and elastic constants, and its cutoff's middle is 510 eV in HSE06, 570 eV in DD-r²SCAN and 570 eV in r²SCAN. DD-r²SCAN is a dielectric-dependent global hybrid on r²SCAN, whose 24.3% of exact exchange is the inverse of r²SCAN's optical permittivity. G₀W₀ gives only the slope of the host's gap, on r²SCAN's orbitals and lattice and among 4×4×4 k-points, and warned that its gap or screening isn't converged. Each relaxed cell was searched for lower electronic states, with an open shell's net spin held. A strained one starts from the unstrained structure and magnetic order, so another form may come lower under strain. Dipoles come from the stress less the perfect supercell's, averaged over the defect's own symmetry. Charged formation energies have Kumagai and Oba's correction, with r²SCAN's static permittivity and its slope in the strain. Their dipoles take the band edge's own slope, in place of the program's estimated offset.", "known_error": "Against measurements, and as a share of their mean size, HSE06 missed the volumes of 12 dopants in Si, Ge, GaAs and diamond by 20% on average, the pressure shifts of 16 levels in Si, Ge, GaAs and InP by 19%, and the traceless dipoles of 6 defects in Si and diamond by 26%, with every clear sign right. Most of those levels' shifts are largely the band's own. No other host was checked, and so no oxide or nitride.", "definitions": "Strain and stress are positive in tension. The conventional cell's a lies along x and its b in the plane of x and y, and tensors are listed as xx, yy, zz, yz, xz and xy. The elastic dipole is minus the formation energy's slope in the strain, with the atoms' chemical potentials fixed. The relaxation volume is that energy's slope in the pressure, where 1 Å³ is 6.24 meV/GPa. It's the crystal's change of volume at a fixed number of sites. An atom's listed neighbours are only its nearest, and may leave out bonds that are over about a tenth longer. A charged defect's values depend on where its electrons go, and have the Fermi level tied to the valence band's top unless they name the conduction band. Where a strain splits either edge, dipoles and slopes take its mean, while the series takes the highest valence state and the lowest conduction one. Under biaxial strain the crystal is a film on the named plane with a free face, and under uniaxial stress a bar along the named direction with free sides, both by linear elasticity. The values hold only for the printed form and its copies under the host's symmetry. Any form on an unlike site or along an unlike bond wasn't strained, though it can lie close in energy and have slopes of the other sign.", "notes": ["At the charge -2: In the search this pair lay above its separated parts at every Fermi level, so it isn't bound, and would last only while they can't move.", "By the search it can also take the charge 0, at which it wasn't strained.", "All the methods share a supercell and k-point that needn't have the host's symmetry. Where an unpaired electron has nearly equal orbitals to choose from, that can pick one or turn the dipole."], "host_crystal": {"space_group": "P4_2/mnm", "a_b_c_Å": {"HSE06": [4.755, 4.755, 3.188], "DD-r²SCAN": [4.721, 4.721, 3.172], "r²SCAN": [4.76, 4.76, 3.201]}, "volume_per_atom_Å3": {"HSE06": 12.01, "DD-r²SCAN": 11.78, "r²SCAN": 12.08}, "bulk_modulus_GPa": {"HSE06": 206, "DD-r²SCAN": 227, "r²SCAN": 203}, "elastic_constants_in_HSE06_GPa": {"C11": 259, "C12": 173, "C13": 155, "C33": 454, "C44": 101, "C66": 206}, "band_gap_eV": {"HSE06": 2.94, "DD-r²SCAN": 4.32, "r²SCAN": 1.78}, "gap_under_pressure_meV_per_GPa": {"HSE06": 55.0, "DD-r²SCAN": 53.7, "r²SCAN": 53.5, "G₀W₀": 69.0}, "dipole_to_add_per_unit_charge_for_the_conduction_band_in_HSE06_eV": [10.5, 10.5, 15.2, 0.0, 0.0, 0.0]}, "states": [{"charge": -1, "net_spin_μB": 1, "structure_in_HSE06": {"point_group_within_0.04_Å": "1", "in_words": "One Ga has 6 O at 1.91 to 2.12 Å, and lies 0.18 Å from a site of Sn, which in the perfect crystal has 6 neighbours at a mean 2.06 Å. One In has 6 O at 2.10 to 2.27 Å, and lies on a site of Sn, which in the perfect crystal has 6 neighbours at a mean 2.06 Å. The largest moments, in μB, are 0.86 on O.", "nearest_atoms_Å": ["Ga -1.27 -1.27 -0.82", "In 1.27 1.27 0.82", "O -2.64 -2.60 -0.81", "O -0.25 -2.04 0.70", "O -2.05 -0.24 0.71", "O -2.06 -0.25 -2.35", "O -0.25 -2.06 -2.35", "O 2.19 2.19 2.47", "O 0.23 0.23 -0.91", "O -0.27 2.71 0.76", "O 2.71 -0.28 0.76", "O 2.16 2.16 -0.89", "O 0.30 0.29 2.43"]}, "Bader_charges_and_volumes_in_HSE06": "Ga +2.06 e and 7.1 Å³; In +2.04 e and 11.2 Å³; the perfect host's O -1.32 e and 13.1 Å³; the perfect host's Sn +2.64 e and 9.8 Å³", "elastic_dipole_eV": {"HSE06": [2.0, 2.0, 0.0, -0.2, -0.2, 3.4], "DD-r²SCAN": [2.1, 2.1, -0.3, -0.2, -0.2, 3.7], "r²SCAN": [0.9, 0.9, -1.5, -0.1, -0.1, 0.5]}, "relaxation_volume_Å3": {"HSE06": 1.3, "DD-r²SCAN": 1.2, "r²SCAN": 0.3}, "relaxation_volume_with_the_Fermi_level_at_the_conduction_band_Å3": {"HSE06": -7.5, "DD-r²SCAN": -7.4, "r²SCAN": -8.2}, "slopes_of_the_formation_energy": {"meV_per_%_of_biaxial_strain": {"(0 0 1)": {"HSE06": -41, "DD-r²SCAN": -44, "r²SCAN": -28}}, "meV_per_%_of_strain_under_uniaxial_stress": {"[1 0 0]": {"HSE06": -9, "DD-r²SCAN": -9, "r²SCAN": -6}}}}, {"charge": -2, "net_spin_μB": 0, "structure_in_HSE06": {"point_group_within_0.1_Å": "m", "in_words": "One Ga has 6 O at 1.94 to 2.04 Å, and lies on a site of Sn, which in the perfect crystal has 6 neighbours at a mean 2.06 Å. One In has 6 O at 2.12 to 2.17 Å, and lies on a site of Sn, which in the perfect crystal has 6 neighbours at a mean 2.06 Å.", "nearest_atoms_Å": ["Ga -1.16 -1.15 -0.79", "In 1.16 1.15 0.79", "O 0.22 0.22 -0.86", "O -2.11 -0.28 -2.35", "O -0.28 -2.08 0.77", "O -0.29 -2.12 -2.35", "O -2.09 -0.26 0.77", "O -2.61 -2.59 -0.78", "O 2.71 -0.31 0.82", "O 0.26 0.25 2.49", "O -0.29 2.72 0.81", "O 2.14 2.13 -0.86", "O 2.14 2.13 2.46"]}, "Bader_charges_and_volumes_in_HSE06": "Ga +2.06 e and 7.2 Å³; In +2.04 e and 11.1 Å³", "elastic_dipole_eV": {"HSE06": [2.0, 2.0, 0.3, 0.1, 0.1, -1.5], "DD-r²SCAN": [1.9, 1.9, 0.0, 0.1, 0.1, -1.6], "r²SCAN": [1.6, 1.6, -0.3, 0.1, 0.1, -1.5]}, "relaxation_volume_Å3": {"HSE06": 1.3, "DD-r²SCAN": 1.1, "r²SCAN": 1.0}, "relaxation_volume_with_the_Fermi_level_at_the_conduction_band_Å3": {"HSE06": -16.3, "DD-r²SCAN": -16.1, "r²SCAN": -16.1}, "slopes_of_the_formation_energy": {"meV_per_%_of_biaxial_strain": {"(0 0 1)": {"HSE06": -38, "DD-r²SCAN": -39, "r²SCAN": -34}}, "meV_per_%_of_strain_under_uniaxial_stress": {"[1 0 0]": {"HSE06": -8, "DD-r²SCAN": -8, "r²SCAN": -7}}}}], "levels": [{"transition": "(-1/-2)", "above_the_valence_band_eV": {"HSE06": 1.35, "DD-r²SCAN": 2.03, "r²SCAN": 0.54}, "growth_of_its_distance_from_the_valence_band_meV_per_GPa": {"HSE06": 0, "DD-r²SCAN": 0, "r²SCAN": 4}, "growth_of_its_distance_from_the_conduction_band_meV_per_GPa": {"HSE06": 55, "DD-r²SCAN": 54, "r²SCAN": 49}}], "agreement_of_the_methods": "Each of the defect's volumes and slopes has 3 methods. Of the 9 that aren't close to zero, they differ on the sign of 1 (the shift of (-1/-2) from the valence band), and their range is a median 26% of the largest size.", "series_in_HSE06": {"hydrostatic_pressure": {"volume_change_%": [-1.5, 0.0, 1.5], "pressure_GPa": [3.22, 0.0, -2.96], "band_gap_eV": [3.117, 2.944, 2.778], "charge_-1": {"change_in_formation_energy_meV": [24, 0, -29], "mean_distance_from_Ga_to_its_6_nearest_O_Å": [1.992, 2.004, 2.016], "mean_distance_from_In_to_its_6_nearest_O_Å": [2.132, 2.142, 2.153]}, "charge_-2": {"change_in_formation_energy_meV": [26, 0, -32], "mean_distance_from_Ga_to_its_6_nearest_O_Å": [2.0, 2.012, 2.024], "mean_distance_from_In_to_its_6_nearest_O_Å": [2.128, 2.139, 2.15]}, "(-1/-2)_above_the_valence_band_eV": [1.348, 1.346, 1.343]}, "biaxial_strain_on_(0 0 1)": {"strain_%": [-2.0, -1.0, 0.0, 1.0, 2.0], "stress_GPa": [-6.99, -3.38, 0.0, 3.14, 6.02], "volume_change_per_unit_strain": 1.32, "band_gap_eV": [3.184, 3.058, 2.944, 2.844, 2.76], "rise_of_the_valence_top_beyond_its_mean_slope_meV": [-8, -2, 0, -2, -9], "charge_-1": {"change_in_formation_energy_meV": [74, 40, 0, -45, -97], "mean_distance_from_Ga_to_its_6_nearest_O_Å": [1.986, 1.995, 2.004, 2.014, 2.024], "mean_distance_from_In_to_its_6_nearest_O_Å": [2.128, 2.135, 2.142, 2.149, 2.156]}, "charge_-2": {"change_in_formation_energy_meV": [71, 39, 0, -45, -97], "mean_distance_from_Ga_to_its_6_nearest_O_Å": [1.996, 2.004, 2.012, 2.02, 2.029], "mean_distance_from_In_to_its_6_nearest_O_Å": [2.123, 2.131, 2.139, 2.146, 2.154]}, "(-1/-2)_above_the_valence_band_eV": [1.343, 1.345, 1.346, 1.346, 1.345]}, "uniaxial_stress_along_[1 0 0]": {"strain_%": [-1.0, 0.0, 1.0], "stress_GPa": [-1.34, 0.0, 1.36], "volume_change_per_unit_strain": 0.27, "band_gap_eV": [2.968, 2.944, 2.923], "charge_-1": {"change_in_formation_energy_meV": [10, 0, -8], "mean_distance_from_Ga_to_its_6_nearest_O_Å": [2.002, 2.004, 2.006], "mean_distance_from_In_to_its_6_nearest_O_Å": [2.141, 2.142, 2.144]}, "charge_-2": {"change_in_formation_energy_meV": [12, 0, -5], "mean_distance_from_Ga_to_its_6_nearest_O_Å": [2.01, 2.012, 2.014], "mean_distance_from_In_to_its_6_nearest_O_Å": [2.137, 2.139, 2.14]}, "(-1/-2)_above_the_valence_band_eV": [1.348, 1.346, 1.349]}}, "run_times": ["HSE06 relaxation and search for lower states of the perfect supercell, in the DFT code (120 atoms): 27 s on one H200.", "HSE06 relaxation and search for lower states, in the DFT code, 2 runs (120 atoms): 24 to 30 s each on one H100.", "HSE06 relaxations and searches for lower states under strain of the perfect supercell, in the DFT code, 2 runs (120 atoms): 42 to 43 s each on one H200.", "HSE06 relaxations and searches for lower states under strain of the perfect supercell, in the DFT code (120 atoms): 67 s on one H100.", "HSE06 relaxations and searches for lower states under strain, in the DFT code, 2 runs (120 atoms): 149 to 175 s each on one H100.", "DD-r²SCAN relaxation and search for lower states of the perfect supercell, in the DFT code (120 atoms): 31 s on one H200.", "DD-r²SCAN relaxation and search for lower states, in the DFT code, 2 runs (120 atoms): 32 to 43 s each on one H100.", "r²SCAN relaxation and search for lower states of the perfect supercell, in the DFT code (120 atoms): 69 s on 8 vCPUs (AMD EPYC).", "r²SCAN relaxation and search for lower states, in the DFT code, 2 runs (120 atoms): 116 to 301 s each on 8 vCPUs (AMD EPYC 9755)."]}